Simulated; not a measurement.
{"reaction": "Ir(acac)(cod) + HI → Ir(cod)I + Hacac", "what": "Protolysis in the gas: the I of HI takes the place of acac on Ir, and that leaves with its H.", "abbreviations": {"Hacac": "acetylacetone (enol), C5H8O2", "acac": "acetylacetonate, C5H7O2", "cod": "1,5-cyclooctadiene, C8H12"}, "about": "One reaction of two uncharged molecules in the gas. The first is a precursor for atomic layer or chemical vapour deposition, a fragment of one or the product of its earlier exchanges, and the other a co-reactant, etchant, by-product or radical that it may meet. Such reactions run where doses overlap, and are only analogues of those on a surface. The reaction was listed by rule, so the same pair may react faster in another way, and its molecules may never have been made. Each is taken as a monomer, though some, such as BH3 and many of Al's, dimerise. Formulas show which atoms are joined, and no multiple bonds.", "method": {"program": "PySCF 2.15.1, in Gaussian basis sets with density fitting. Elements beyond Kr have scalar-relativistic core potentials, and lighter ones no relativity.", "search": "The learned potential OrbMol-v2 searched each molecule's shapes, conformers and spins. It sought the path from random guesses with the bonds half made, and by drawing the free molecules together, and followed each saddle down on both sides. Isomers of one complex are taken to interconvert freely.", "structures": "The lowest few forms of each molecule and the lowest path's saddles were relaxed in ωB97X-D3(BJ), in def2-TZVP with def2-SVP on C and H. So were that path's intermediates, and the reactants' complex and the deepest one where the potential binds them by over 34 kJ/mol, in one whole spin. That functional also gave the harmonic vibrations (by finite differences), the dipoles, the Mayer bond orders and the Hirshfeld charges, whose free atoms are spherical, spin-restricted Hartree–Fock ones.", "energies": "Single points on those structures in def2-TZVPD, with no counterpoise correction. ωB97M-V is the main method, and each molecule has the spin that is lowest in it. Open shells are unrestricted, and so is a singlet saddle, pair's complex or molecule with a partly filled d shell, where ωB97X-D3(BJ) finds that lower. Those states were tested for stability only in that functional, from which the others start. The d⁰ molecules of Cr, Ru and Os were tested too, unless a doubt says otherwise, but are taken as open shells only where all four functionals prefer that by 8 kJ/mol or more, since exact exchange favours it. Other singlet molecules are restricted and untested. r²SCAN has no exact exchange, and usually puts barriers too low. Spin–orbit coupling is left out, but for the levels of free O, OH and halogen atoms, which are from separate first-order PBE0 runs in our DFT code.", "thermal_terms": "Ideal gases at 1 bar, of rigid rotors with unscaled harmonic vibrations, each in one conformer. The entropy of modes under about 100 cm⁻¹ is damped by Grimme's formula. All the methods share these terms.", "rates": "Transition-state theory from the free reactants over each saddle, with Eckart's tunnelling. That is in series with their meeting, as hard spheres 5 Å across, and with the products' parting, by detailed balance with such a meeting (or for a single product, with its falling apart at kT/h). They're forward rates, in the limit of high pressure, with any complex in a steady state. An error of 10 kJ/mol changes one eightfold at 300 °C. The shared entropies' error can be tenfold too, and isn't in the spread."}, "known_errors": ["Against measurements on small molecules, ωB97M-V missed three of our five marks. Its reaction enthalpies are off by 7 kJ/mol on average (8%) in 27 cases with no transition metal, which passed, and by 20 (24%) in 14 with one, which missed. Its 16 rates of abstraction are off threefold on average, which passed. Its 12 other rates are off twentyfold, and their changes between like cases by 106%, which missed. The worst are its only two of transition metals: Ti(NMe2)4 with NH3 is ten million times too slow, for no known reason, and Fe(CO)4 with H2, which changes spin, 20,000 times too fast. Its 20 activation energies are off by 7 kJ/mol (42%), which missed. In that order CCSD(T), which lacks that Ti case, is off by 6%, 16%, elevenfold, eightfold and 21%. Four more cases have no calculated rate. Nearly all the rates are of silanes and germanes, and none is of Mo, W, Ru, Rh or Ir, nor of an exchange between centres, a silylation, an addition to an oxo or a transfer of O.", "In 47 random cases with a rate, most of them small, a separate search from other random starts gave one over ten times higher in 1 (2%), by 300,000 times, and over ten times lower in 2.", "DFT refines only the potential's lowest saddle for a stage, unless that fails. "], "molecules": {"Ir(acac)(cod)": {"spin": "singlet", "reacting_bonds": ["Ir–O 2.06 Å, order 0.44; summed over that group's 2 donor atoms, 0.87"], "charges_e": ["Ir +0.20"], "dipole_D": 1.87, "symmetry_number": 2}, "HI": {"spin": "singlet", "reacting_bonds": ["H–I 1.61 Å, order 0.99"], "dipole_D": 0.51, "symmetry_number": 1}, "Ir(cod)I": {"spin": "singlet", "reacting_bonds": ["Ir–I 2.57 Å, order 0.88"], "charges_e": ["Ir +0.19"], "dipole_D": 5.0, "symmetry_number": 1}, "Hacac": {"spin": "singlet", "reacting_bonds": ["H–O 1.01 Å, order 0.86"], "dipole_D": 3.23, "symmetry_number": 1}}, "reaction_enthalpy_at_298_K_kJ_mol": {"ωB97M-V": 46.7, "PW6B95-D3(BJ)": 33.7, "PBE0-D3(BJ)": 28.5, "r²SCAN-D4": 42.7, "range": "18.2 kJ/mol, 48% of their mean size", "signs": "agree"}, "of_which_zero_point_kJ_mol": 11.5, "reaction_entropy_at_298_K_J_mol_K": 55.6, "ωB97M-V_reaction_free_energy_at_1_bar_kJ_mol": {"100 °C": 25.9, "200 °C": 20.4, "300 °C": 15.1, "400 °C": 9.9}, "paths": [{"whole_spin": "singlet", "tries": 240, "path": "The lowest found. A lower one may exist.", "stages": [{"saddle_between": "the reactants' complex and the products' complex, by descents in DFT", "imaginary_mode_cm-1": "746i", "enthalpy_over_the_free_reactants_at_298_K_kJ_mol": {"ωB97M-V": 22.1, "PW6B95-D3(BJ)": 23.6, "PBE0-D3(BJ)": 14.1, "r²SCAN-D4": 16.0, "range": "9.5 kJ/mol, 50% of their mean size", "signs": "agree"}, "of_which_zero_point_kJ_mol": -0.3, "entropy_at_298_K_J_mol_K": -145.6, "parting": ["Ir–O 2.10 Å, order 0.36; summed over that group's 2 donor atoms, 0.63", "H–I 1.89 Å, order 0.57"], "forming": ["Ir–I 3.37 Å, order 0.22", "H–O 1.20 Å, order 0.41"], "charge_on_the_first_reactants_atoms_e": 0.26, "structure_Å": "Ir 0.00 0.00 0.00; C -4.26 1.02 0.57; H -3.99 1.81 1.28; H -5.04 1.37 -0.11; H -4.64 0.17 1.16; C -3.03 0.57 -0.16; O -2.06 0.15 0.67; C -2.97 0.52 -1.52; H -3.87 0.80 -2.05; C -1.87 0.07 -2.35; C -2.18 -0.22 -3.79; H -1.25 -0.25 -4.38; H -2.65 -1.22 -3.83; H -2.88 0.50 -4.21; O -0.69 -0.09 -1.98; C 0.61 -0.52 1.92; H -0.26 -0.90 2.47; C 0.69 0.89 1.76; H -0.13 1.48 2.19; C 2.02 1.63 1.60; H 1.96 2.60 2.12; H 2.81 1.07 2.11; C 2.36 1.85 0.12; H 3.45 1.93 -0.03; H 1.92 2.81 -0.22; C 1.77 0.76 -0.75; H 1.61 1.06 -1.80; C 1.91 -0.64 -0.52; H 1.83 -1.30 -1.39; C 2.70 -1.22 0.66; H 3.52 -0.54 0.92; H 3.17 -2.16 0.35; C 1.79 -1.47 1.87; H 1.37 -2.49 1.80; H 2.36 -1.43 2.82; I -1.77 -2.86 0.24; H -2.09 -1.05 0.67"}], "lowest_complexes_found": [{"what": "an intermediate that of the reacting bonds has only the old Ir–O and the new Ir–I, off the path that was found", "enthalpy_over_the_free_reactants_at_298_K_kJ_mol": {"ωB97M-V": -90.8, "PW6B95-D3(BJ)": -82.5, "PBE0-D3(BJ)": -88.9, "r²SCAN-D4": -94.6, "range": "12.1 kJ/mol, 14% of their mean size", "signs": "agree"}, "entropy_at_298_K_J_mol_K": -155.4, "parting": ["Ir–O 2.06 Å, order 0.46; summed over that group's 2 donor atoms, 0.79", "H–I 2.86 Å, order 0.04"], "forming": ["Ir–I 2.64 Å, order 0.81", "H–O 2.46 Å, order 0.00"], "other_bonds_between_the_two": ["Ir–H 1.56 Å, order 0.84"], "charge_on_the_first_reactants_atoms_e": 0.28}, {"what": "the reactants' complex", "enthalpy_over_the_free_reactants_at_298_K_kJ_mol": {"ωB97M-V": -39.6, "PW6B95-D3(BJ)": -49.4, "PBE0-D3(BJ)": -61.2, "r²SCAN-D4": -69.8, "range": "30.2 kJ/mol, 55% of their mean size", "signs": "agree"}, "entropy_at_298_K_J_mol_K": -144.6, "parting": ["Ir–O 2.05 Å, order 0.47; summed over that group's 2 donor atoms, 0.94", "H–I 1.74 Å, order 0.67"], "forming": ["Ir–I 3.56 Å, order 0.21", "H–O 2.62 Å, order 0.00"], "other_bonds_between_the_two": ["Ir–H 1.84 Å, order 0.30"], "charge_on_the_first_reactants_atoms_e": 0.18}]}], "rates": {"°C": [100, 200, 300, 400], "log10_rate_constant_cm3_per_molecule_and_s": {"ωB97M-V": [-17.2, -16.5, -16.0, -15.6], "PW6B95-D3(BJ)": [-17.4, -16.6, -16.1, -15.7], "PBE0-D3(BJ)": [-16.1, -15.6, -15.2, -15.0], "r²SCAN-D4": [-16.4, -15.8, -15.4, -15.1], "range": [1.3, 1.0, 0.9, 0.7]}, "ωB97M-V_log10_chance_per_collision": [-7.6, -6.9, -6.4, -6.1], "ωB97M-V_limited_at_300_°C_by": "a saddle", "ωB97M-V_tunnelling_factor_at_the_highest_saddle": [1.0, 1.0, 1.0, 1.0]}, "run_times": ["search over shapes, conformers and spins, with the learned potential OrbMol-v2 (35 atoms): 185 s on 16 vCPUs (AMD EPYC).", "ωB97X-D3(BJ) relaxations and vibrations, and single points in four functionals, in PySCF (35 atoms): 6,619 s on 16 vCPUs (AMD EPYC).", "search over shapes, conformers and spins, with the learned potential OrbMol-v2, 3 runs (2 to 22 atoms): 7 to 67 s each on 4 vCPUs (AMD EPYC, Intel Xeon).", "ωB97X-D3(BJ) relaxations and vibrations, and single points in four functionals, in PySCF (2 atoms): 11 s on 4 vCPUs (AMD EPYC).", "ωB97X-D3(BJ) relaxations and vibrations, and single points in four functionals, in PySCF, 2 runs (15 to 22 atoms): 399 to 3,077 s each on 8 vCPUs (AMD EPYC, Intel Xeon).", "search for a reaction's path, with the learned potential OrbMol-v2, 2 runs (37 atoms): 2,812 to 3,061 s each on 16 vCPUs (AMD EPYC).", "ωB97X-D3(BJ) saddle search and vibrations, and single points in four functionals, in PySCF (37 atoms): 13,109 s on 32 vCPUs (AMD EPYC).", "ωB97X-D3(BJ) relaxation of a complex, its vibrations, and single points in four functionals, in PySCF, 2 runs (37 atoms): 6,822 to 7,097 s each on 32 vCPUs (AMD EPYC)."]}